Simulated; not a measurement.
{"material": "amorphous Al₅₈La₃₃Si₉ oxide", "family": "silicate, aluminate and oxynitride glasses", "design": {"Al": 58, "Mg": 0, "Sr": 0, "La": 33, "Y": 0, "Sc": 0, "Ta": 0, "Ti": 0, "nitrogen": 0}, "nominal_atomic_percent": {"Al": 22.79, "La": 12.97, "Si": 3.54, "O": 60.71}, "method": "One small cell of this glass, which a learned potential quenched from the melt. r²SCAN in the DFT code relaxed the atoms without spin, in a cell whose volume the potential had set, and HSE06 was run on the result. A gap lies between a cell's highest filled and lowest empty levels at Γ, so tail and defect states count. The formation energy is from the elements' crystals and O₂ and N₂ molecules, with no correction. The quench is many orders of magnitude faster than any real melt's, and the glass has no hydrogen or pores, so a deposited film may be denser or lighter. This composition may crystallise or unmix when it is really melted.", "check_against_measurements": "None of these values has been checked against measurements.", "atoms_in_the_cell": {"Al": 18, "La": 10, "O": 48, "Si": 3}, "shows_crystalline_order": false, "formation_energy_ev_per_atom": -3.332, "r2scan_gap_ev": 4.23, "hse06_gap_ev": 5.3, "relaxation": {"converged": true, "steps": 20, "energy_change_ev": -0.237, "largest_force_left_ev_per_angstrom": 0.036}, "structure_from_the_learned_potential": {"cubic_cell_side_angstrom": 10.284, "positions_angstrom": {"Al": [[3.782, 8.936, 6.381], [8.417, 1.255, 7.677], [5.857, 1.205, 5.601], [10.193, 8.861, 1.032], [5.293, 6.13, 6.837], [5.544, 6.563, 1.546], [8.457, 2.508, 4.851], [2.269, 2.073, 3.887], [2.363, 0.641, 1.016], [4.235, 3.763, 5.777], [9.861, 3.928, 7.333], [8.982, 3.948, 9.961], [10.132, 1.738, 2.059], [8.014, 7.794, 3.101], [2.272, 5.086, 7.965], [6.651, 5.094, 3.979], [1.098, 5.995, 0.605], [6.243, 8.577, 5.402]], "La": [[10.061, 9.757, 4.845], [3.458, 7.824, 9.564], [4.969, 9.739, 2.485], [3.335, 3.68, 0.974], [10.157, 4.917, 3.396], [4.809, 1.152, 9.043], [1.508, 1.291, 7.558], [3.351, 6.344, 3.822], [8.254, 7.177, 8.067], [6.919, 2.325, 1.902]], "O": [[9.881, 5.112, 0.758], [2.087, 8.478, 5.695], [2.317, 5.36, 9.727], [6.698, 7.213, 6.35], [5.137, 5.818, 0.019], [8.928, 9.037, 10.086], [1.518, 1.178, 5.195], [2.381, 1.88, 10.036], [9.517, 3.661, 5.638], [5.862, 1.149, 3.865], [7.567, 8.972, 4.342], [6.856, 0.061, 1.04], [3.222, 9.999, 7.761], [0.612, 0.229, 1.361], [4.245, 7.493, 7.323], [7.314, 0.556, 8.834], [6.356, 5.401, 8.058], [4.778, 3.515, 9.2], [9.625, 8.32, 2.616], [8.043, 6.154, 3.761], [7.196, 4.087, 10.219], [9.145, 1.461, 3.559], [3.719, 4.968, 6.973], [4.904, 2.016, 1.044], [6.487, 8.428, 9.358], [1.868, 5.549, 2.16], [4.065, 7.464, 1.866], [5.482, 5.183, 2.649], [7.493, 3.578, 3.878], [7.555, 1.643, 6.124], [1.517, 6.621, 7.583], [9.182, 2.662, 8.416], [4.608, 8.302, 4.683], [9.229, 5.125, 8.447], [1.079, 2.809, 2.732], [1.214, 6.146, 4.932], [9.124, 2.573, 0.924], [5.451, 5.075, 5.298], [9.747, 0.313, 7.058], [3.214, 3.515, 4.369], [2.933, 0.95, 2.67], [3.594, 9.836, 0.393], [5.506, 9.914, 6.325], [1.31, 3.7, 7.545], [6.751, 7.72, 1.923], [1.097, 7.745, 0.362], [9.853, 7.792, 6.252], [4.785, 2.276, 6.47]], "Si": [[5.894, 4.658, 9.405], [7.391, 9.61, 9.983], [1.096, 7.232, 6.158]]}}, "structure_relaxed_by_dft": {"cubic_cell_side_angstrom": 10.284, "positions_angstrom": {"Al": [[3.812, 8.892, 6.358], [8.432, 1.248, 7.69], [5.837, 1.21, 5.583], [10.059, 8.794, 0.981], [5.343, 6.127, 6.836], [5.568, 6.597, 1.518], [8.435, 2.514, 4.88], [2.228, 2.085, 3.875], [2.209, 0.624, 1.012], [4.227, 3.785, 5.748], [9.923, 3.899, 7.317], [9.017, 3.939, 9.968], [10.034, 1.714, 2.084], [8.007, 7.804, 3.13], [2.325, 5.065, 7.982], [6.643, 5.11, 3.949], [1.105, 5.988, 0.585], [6.288, 8.607, 5.421]], "La": [[10.054, 9.743, 4.806], [3.463, 7.831, 9.562], [5.019, 9.793, 2.276], [3.308, 3.553, 0.998], [10.154, 4.925, 3.35], [4.794, 1.03, 8.995], [1.487, 1.279, 7.534], [3.361, 6.394, 3.782], [8.43, 7.13, 7.991], [6.899, 2.41, 1.907]], "O": [[9.89, 5.119, 0.756], [2.149, 8.379, 5.612], [2.355, 5.331, 9.749], [6.758, 7.262, 6.422], [5.327, 6.001, 10.183], [8.692, 8.811, 10.037], [1.521, 1.138, 5.177], [2.284, 1.896, 10.052], [9.553, 3.619, 5.639], [5.806, 1.137, 3.854], [7.662, 8.964, 4.418], [7.356, 0.178, 1.336], [3.173, 9.949, 7.706], [0.466, 0.194, 1.336], [4.314, 7.493, 7.344], [7.382, 0.61, 8.929], [6.427, 5.302, 7.98], [4.788, 3.565, 9.348], [9.618, 8.261, 2.602], [8.037, 6.154, 3.754], [7.243, 4.126, 10.2], [9.106, 1.446, 3.606], [3.78, 4.952, 7.006], [4.97, 1.729, 0.945], [5.866, 9.135, 9.889], [1.871, 5.546, 2.144], [4.06, 7.459, 1.814], [5.518, 5.17, 2.567], [7.462, 3.584, 3.922], [7.535, 1.65, 6.156], [1.568, 6.601, 7.569], [9.273, 2.631, 8.408], [4.678, 8.298, 4.683], [9.329, 5.117, 8.428], [1.001, 2.79, 2.739], [1.239, 6.055, 4.924], [9.107, 2.617, 0.949], [5.411, 5.152, 5.238], [9.725, 0.258, 7.044], [3.211, 3.511, 4.335], [2.885, 1.024, 2.6], [3.331, 9.778, 0.371], [5.531, 9.928, 6.367], [1.374, 3.686, 7.509], [6.727, 7.777, 1.979], [0.988, 7.722, 0.286], [9.913, 7.727, 6.217], [4.765, 2.292, 6.449]], "Si": [[5.944, 4.688, 9.392], [7.339, 9.767, 10.166], [1.153, 7.166, 6.121]]}}, "run_times": ["a learned potential's quench at 7 K/ps in LAMMPS, 4 melts to a run, 4 runs (397 to 402 atoms): 3,218 to 4,035 s each on 4 vCPUs (AMD EPYC).", "a learned potential's quench of 6 small cells in LAMMPS (79 atoms): 164 s on 4 vCPUs (AMD EPYC).", "r²SCAN relaxation, 6 runs (79 to 81 atoms): 38 to 178 s each on 16 vCPUs (Intel Xeon).", "r²SCAN single point, 6 runs (79 to 81 atoms): 9 to 16 s each on 16 vCPUs (Intel Xeon).", "HSE06 single point, 6 runs (79 to 81 atoms): 18 to 21 s each on 16 vCPUs (Intel Xeon)."]}